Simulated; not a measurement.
{"series": "On MgF₂(110), one Mg atom takes one THF after another", "what_changes": "their number", "about": "These values are gathered from the members' own records, and the series may have further members that aren't given here. A pair of members is compared in the methods that have both. The methods disagree on it if two put it in opposite orders, each by more than any stated margin, and it's otherwise too close to tell if one is within that margin. Signs are counted likewise. A percentage is null where the mean size is within the margin. Agreement between methods doesn't show that they're right.", "quantities": [{"quantity": "the energy to take up the last ligand, in eV", "methods_and_checks": ["A model of a step in thermal atomic layer etching. Materials and reagents are varied systematically, so this pair needn't be a known or workable etch. Each value is the energy of its equation's right side less the left, so a large positive one is a very unfavourable step. What isn't in square brackets is a gas. Each gas is the one written molecule, though some would condense or form dimers, as those of Al and Ga do strongly. Plane-wave PAW DFT, with no zero-point terms. Learned potentials proposed the structures, r²SCAN+rVV10 converged them, and any other method is a single point on those. RPBE has no dispersion term, so can put a state that dispersion binds, as it does a large adsorbed molecule, far too high. This sort of step hasn't been checked against measurements on surfaces. With two or more ligands on the atom, one search alone can miss a far lower form. "], "members": [{"member": "1", "note": "[surface] + THF → [Mg with 1 THF]. THF is tetrahydrofuran.", "r²SCAN+rVV10": -1.43, "HSE06-D3(BJ)": -1.39, "rev-vdW-DF2": -1.25, "RPBE": -0.45, "ωB97M-V": -1.43}, {"member": "2", "note": "[Mg with 1 THF] + THF → [Mg with 2 THF]. In r²SCAN+rVV10 the last THF's uptake costs energy. Only forms that hold it on this Mg atom were counted, so that state may be a forced one, whose energy includes the cost of opening the site, or a lower form was missed. The bonds that tie the atom to the surface fall from 5 to 4. THF is tetrahydrofuran. By DFT, the surface with 2 THF on its Mg atom is metastable by about 1.5 eV.", "r²SCAN+rVV10": 0.22, "HSE06-D3(BJ)": 0.3, "rev-vdW-DF2": 0.23, "RPBE": 0.91, "ωB97M-V": 0.17}], "agreement": {"margin": 0.03, "all methods but RPBE": {"on_each_member's_sign": {"agree": 2, "disagree": 0}, "on_each_pair's_order": {"agree": 1, "disagree": 0}}, "all methods": {"on_each_member's_sign": {"agree": 2, "disagree": 0}, "on_each_pair's_order": {"agree": 1, "disagree": 0}}, "HSE06-D3(BJ) against r²SCAN+rVV10": {"on_each_member's_sign": {"agree": 2, "disagree": 0}, "on_each_pair's_order": {"agree": 1, "disagree": 0}, "mean_difference": 0.06, "mean_absolute_difference_as_percent_of_the_mean_size": 7.3, "mean_absolute_difference_in_changes_between_members_as_percent_of_their_mean_size": 2.4}, "rev-vdW-DF2 against r²SCAN+rVV10": {"on_each_member's_sign": {"agree": 2, "disagree": 0}, "on_each_pair's_order": {"agree": 1, "disagree": 0}, "mean_difference": 0.095, "mean_absolute_difference_as_percent_of_the_mean_size": 11.5, "mean_absolute_difference_in_changes_between_members_as_percent_of_their_mean_size": 10.3}, "ωB97M-V against r²SCAN+rVV10": {"on_each_member's_sign": {"agree": 2, "disagree": 0}, "on_each_pair's_order": {"agree": 1, "disagree": 0}, "mean_difference": -0.025, "mean_absolute_difference_as_percent_of_the_mean_size": 3.0, "mean_absolute_difference_in_changes_between_members_as_percent_of_their_mean_size": 3.0}, "RPBE against r²SCAN+rVV10": {"on_each_member's_sign": {"agree": 2, "disagree": 0}, "on_each_pair's_order": {"agree": 1, "disagree": 0}, "mean_difference": 0.835, "mean_absolute_difference_as_percent_of_the_mean_size": 101.2, "mean_absolute_difference_in_changes_between_members_as_percent_of_their_mean_size": 17.6}}}, {"quantity": "the energy for the atom to leave with its ligands, in eV", "methods_and_checks": ["A model of a step in thermal atomic layer etching. Materials and reagents are varied systematically, so this pair needn't be a known or workable etch. Each value is the energy of its equation's right side less the left, so a large positive one is a very unfavourable step. What isn't in square brackets is a gas. Each gas is the one written molecule, though some would condense or form dimers, as those of Al and Ga do strongly. Plane-wave PAW DFT, with no zero-point terms. Learned potentials proposed the structures, r²SCAN+rVV10 converged them, and any other method is a single point on those. RPBE has no dispersion term, so can put a state that dispersion binds, as it does a large adsorbed molecule, far too high. This sort of step hasn't been checked against measurements on surfaces. With two or more ligands on the atom, one search alone can miss a far lower form. "], "members": [{"member": "1", "note": "[Mg with 1 THF] → [vacancy] + MgF₂(THF). In r²SCAN+rVV10 the vacancy can heal by 1.0 eV.", "r²SCAN+rVV10": 6.31, "HSE06-D3(BJ)": 6.06, "rev-vdW-DF2": 5.48, "RPBE": 3.86, "ωB97M-V": 6.09}, {"member": "2", "note": "[Mg with 2 THF] → [vacancy] + MgF₂(THF)₂. In r²SCAN+rVV10 the last THF's uptake costs energy. Only forms that hold it on this Mg atom were counted, so that state may be a forced one, whose energy includes the cost of opening the site, or a lower form was missed. The bonds that tie the atom to the surface fall from 5 to 4. By DFT, the surface with 2 THF on its Mg atom is metastable by about 1.5 eV. In r²SCAN+rVV10 the vacancy can heal by 1.0 eV.", "r²SCAN+rVV10": 4.95, "HSE06-D3(BJ)": 4.71, "rev-vdW-DF2": 4.26, "RPBE": 2.27, "ωB97M-V": 4.84}], "agreement": {"margin": 0.03, "all methods but RPBE": {"on_each_member's_sign": {"agree": 2, "disagree": 0}, "on_each_pair's_order": {"agree": 1, "disagree": 0}}, "all methods": {"on_each_member's_sign": {"agree": 2, "disagree": 0}, "on_each_pair's_order": {"agree": 1, "disagree": 0}}, "HSE06-D3(BJ) against r²SCAN+rVV10": {"on_each_member's_sign": {"agree": 2, "disagree": 0}, "on_each_pair's_order": {"agree": 1, "disagree": 0}, "mean_difference": -0.245, "mean_absolute_difference_as_percent_of_the_mean_size": 4.4, "mean_absolute_difference_in_changes_between_members_as_percent_of_their_mean_size": 0.7}, "rev-vdW-DF2 against r²SCAN+rVV10": {"on_each_member's_sign": {"agree": 2, "disagree": 0}, "on_each_pair's_order": {"agree": 1, "disagree": 0}, "mean_difference": -0.76, "mean_absolute_difference_as_percent_of_the_mean_size": 13.5, "mean_absolute_difference_in_changes_between_members_as_percent_of_their_mean_size": 10.3}, "ωB97M-V against r²SCAN+rVV10": {"on_each_member's_sign": {"agree": 2, "disagree": 0}, "on_each_pair's_order": {"agree": 1, "disagree": 0}, "mean_difference": -0.165, "mean_absolute_difference_as_percent_of_the_mean_size": 2.9, "mean_absolute_difference_in_changes_between_members_as_percent_of_their_mean_size": 8.1}, "RPBE against r²SCAN+rVV10": {"on_each_member's_sign": {"agree": 2, "disagree": 0}, "on_each_pair's_order": {"agree": 1, "disagree": 0}, "mean_difference": -2.56, "mean_absolute_difference_as_percent_of_the_mean_size": 45.6, "mean_absolute_difference_in_changes_between_members_as_percent_of_their_mean_size": 16.9}}}, {"quantity": "the energy of the whole removal from this site, in eV", "methods_and_checks": ["A model of a step in thermal atomic layer etching. Materials and reagents are varied systematically, so this pair needn't be a known or workable etch. Each value is the energy of its equation's right side less the left, so a large positive one is a very unfavourable step. What isn't in square brackets is a gas. Each gas is the one written molecule, though some would condense or form dimers, as those of Al and Ga do strongly. Plane-wave PAW DFT, with no zero-point terms. Learned potentials proposed the structures, r²SCAN+rVV10 converged them, and any other method is a single point on those. RPBE has no dispersion term, so can put a state that dispersion binds, as it does a large adsorbed molecule, far too high. This sort of step hasn't been checked against measurements on surfaces. With two or more ligands on the atom, one search alone can miss a far lower form. "], "members": [{"member": "1", "note": "[surface] + THF → [vacancy] + MgF₂(THF). In r²SCAN+rVV10 the vacancy can heal by 1.0 eV.", "r²SCAN+rVV10": 4.88, "HSE06-D3(BJ)": 4.67, "rev-vdW-DF2": 4.23, "RPBE": 3.41, "ωB97M-V": 4.66}, {"member": "2", "note": "[surface] + 2 THF → [vacancy] + MgF₂(THF)₂. In r²SCAN+rVV10 the vacancy can heal by 1.0 eV.", "r²SCAN+rVV10": 3.74, "HSE06-D3(BJ)": 3.62, "rev-vdW-DF2": 3.23, "RPBE": 2.72, "ωB97M-V": 3.58}], "agreement": {"margin": 0.03, "all methods but RPBE": {"on_each_member's_sign": {"agree": 2, "disagree": 0}, "on_each_pair's_order": {"agree": 1, "disagree": 0}}, "all methods": {"on_each_member's_sign": {"agree": 2, "disagree": 0}, "on_each_pair's_order": {"agree": 1, "disagree": 0}}, "HSE06-D3(BJ) against r²SCAN+rVV10": {"on_each_member's_sign": {"agree": 2, "disagree": 0}, "on_each_pair's_order": {"agree": 1, "disagree": 0}, "mean_difference": -0.165, "mean_absolute_difference_as_percent_of_the_mean_size": 3.8, "mean_absolute_difference_in_changes_between_members_as_percent_of_their_mean_size": 7.9}, "rev-vdW-DF2 against r²SCAN+rVV10": {"on_each_member's_sign": {"agree": 2, "disagree": 0}, "on_each_pair's_order": {"agree": 1, "disagree": 0}, "mean_difference": -0.58, "mean_absolute_difference_as_percent_of_the_mean_size": 13.5, "mean_absolute_difference_in_changes_between_members_as_percent_of_their_mean_size": 12.3}, "ωB97M-V against r²SCAN+rVV10": {"on_each_member's_sign": {"agree": 2, "disagree": 0}, "on_each_pair's_order": {"agree": 1, "disagree": 0}, "mean_difference": -0.19, "mean_absolute_difference_as_percent_of_the_mean_size": 4.4, "mean_absolute_difference_in_changes_between_members_as_percent_of_their_mean_size": 5.3}, "RPBE against r²SCAN+rVV10": {"on_each_member's_sign": {"agree": 2, "disagree": 0}, "on_each_pair's_order": {"agree": 1, "disagree": 0}, "mean_difference": -1.24, "mean_absolute_difference_as_percent_of_the_mean_size": 28.9, "mean_absolute_difference_in_changes_between_members_as_percent_of_their_mean_size": 39.5}}}, {"quantity": "the energy of the whole removal from the bulk crystal, in eV", "methods_and_checks": ["A model of a step in thermal atomic layer etching. Materials and reagents are varied systematically, so this pair needn't be a known or workable etch. Each value is the energy of its equation's right side less the left, so a large positive one is a very unfavourable step. What isn't in square brackets is a gas. Each gas is the one written molecule, though some would condense or form dimers, as those of Al and Ga do strongly. Plane-wave PAW DFT, with no zero-point terms. Learned potentials proposed the structures, r²SCAN+rVV10 converged them, and any other method is a single point on those. RPBE has no dispersion term, so can put a state that dispersion binds, as it does a large adsorbed molecule, far too high. This sort of step hasn't been checked against measurements on surfaces. With two or more ligands on the atom, one search alone can miss a far lower form. "], "members": [{"member": "1", "note": "[Mg's share of the crystal] + THF → MgF₂(THF).", "r²SCAN+rVV10": 3.04, "HSE06-D3(BJ)": 2.95, "rev-vdW-DF2": 2.62, "RPBE": 2.07, "ωB97M-V": 2.89}, {"member": "2", "note": "[Mg's share of the crystal] + 2 THF → MgF₂(THF)₂.", "r²SCAN+rVV10": 1.91, "HSE06-D3(BJ)": 1.9, "rev-vdW-DF2": 1.63, "RPBE": 1.39, "ωB97M-V": 1.81}], "agreement": {"margin": 0.03, "all methods but RPBE": {"on_each_member's_sign": {"agree": 2, "disagree": 0}, "on_each_pair's_order": {"agree": 1, "disagree": 0}}, "all methods": {"on_each_member's_sign": {"agree": 2, "disagree": 0}, "on_each_pair's_order": {"agree": 1, "disagree": 0}}, "HSE06-D3(BJ) against r²SCAN+rVV10": {"on_each_member's_sign": {"agree": 2, "disagree": 0}, "on_each_pair's_order": {"agree": 1, "disagree": 0}, "mean_difference": -0.05, "mean_absolute_difference_as_percent_of_the_mean_size": 2.0, "mean_absolute_difference_in_changes_between_members_as_percent_of_their_mean_size": 7.1}, "rev-vdW-DF2 against r²SCAN+rVV10": {"on_each_member's_sign": {"agree": 2, "disagree": 0}, "on_each_pair's_order": {"agree": 1, "disagree": 0}, "mean_difference": -0.35, "mean_absolute_difference_as_percent_of_the_mean_size": 14.1, "mean_absolute_difference_in_changes_between_members_as_percent_of_their_mean_size": 12.4}, "ωB97M-V against r²SCAN+rVV10": {"on_each_member's_sign": {"agree": 2, "disagree": 0}, "on_each_pair's_order": {"agree": 1, "disagree": 0}, "mean_difference": -0.125, "mean_absolute_difference_as_percent_of_the_mean_size": 5.1, "mean_absolute_difference_in_changes_between_members_as_percent_of_their_mean_size": 4.4}, "RPBE against r²SCAN+rVV10": {"on_each_member's_sign": {"agree": 2, "disagree": 0}, "on_each_pair's_order": {"agree": 1, "disagree": 0}, "mean_difference": -0.745, "mean_absolute_difference_as_percent_of_the_mean_size": 30.1, "mean_absolute_difference_in_changes_between_members_as_percent_of_their_mean_size": 39.8}}}]}